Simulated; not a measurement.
{"formula": "La4Ge3Si", "space_group": "Pmm2", "property": "orbital make-up of the electronic states", "method": {"name": "r²SCAN, with Löwdin's projections of the states", "program": "our DFT code", "known_error": "In our tests on 61 crystals, our DFT code and VASP agreed within 0.05 eV on a centre and 1 point on a share nine times in ten, but another choice of orbitals often changes a share by 10 to 60% of itself, and typically moves a centre by 0.1 eV, or by 0.3 for an early metal's d and 0.7 for a metal's p."}, "notes": ["Our DFT code projects the states on free atoms' orbitals, made orthogonal by Löwdin's method, and our own script averages over energy, so counts and shares are approximate.", "A shell's centre is the mean energy of the middle 80% of its filled states, over all its element's atoms, and its marks are the means around their 10% and 90% points. Its count includes its share of the bonds, so a formally empty shell has one too.", "Energies are from the Fermi level, and states are counted down to −12 eV, or −17 for La 5d, Ge 4s, Ge 4p and Si 3p. A shell may have gaps between its marks, so its centre is a mean and needn't be a level. Weight in a distant band can pull a mark far out, and the centre too.", "Densities of states are of both spins, and are converged to about 5%, except beside narrow peaks and in dips. Those at the Fermi level are averaged over about 0.1 eV, so beside a steep edge they take in its tail.", "The rest of the states lies in shells that aren't named, such as most elements' outer s, or in no orbital, as between the atoms. Most metals' empty p shells aren't projected on, so their neighbours' counts and shares take in part of that weight.", "The d shell of La is wide enough to take in part of the neighbours' states, so its weight in the filled states and at the Fermi level can be too high.", "The f shell of La is empty in the free atom, so its count is mixed in from other states, and its weight in the filled states and at the Fermi level depends much on the projection.", "The remaining notes are on the crystal's structure and ground state.", "r²SCAN can give a metal moments that are too large, or that the real one lacks, and can choose the wrong order."], "caution": "The crystal's structure or ground state is in some doubt; see the notes after the results.", "values": {"filled_shells": {"La 5d": {"electrons_per_atom": 2.2, "centre_eV": -1.93, "lower_mark_eV": -6.6, "upper_mark_eV": -0.3}, "La 4f": {"electrons_per_atom": 0.1, "centre_eV": -1.66, "lower_mark_eV": -5.0, "upper_mark_eV": -0.2}, "Ge 4s": {"electrons_per_atom": 1.3, "centre_eV": -8.5, "lower_mark_eV": -10.2, "upper_mark_eV": -5.5}, "Ge 4p": {"electrons_per_atom": 2.7, "centre_eV": -2.52, "lower_mark_eV": -5.5, "upper_mark_eV": -1.2}, "Si 3p": {"electrons_per_atom": 2.7, "centre_eV": -2.51, "lower_mark_eV": -5.6, "upper_mark_eV": -1.2}}, "states_at_the_fermi_level_per_eV_per_atom": 0.52, "mean_states_per_eV_per_atom_in_ranges_from_the_fermi_level": {"−1.5 to 0 eV": 0.5, "−0.3 to 0 eV": 0.46, "0 to 0.3 eV": 0.66, "0 to 1.5 eV": 0.81}, "shares_at_the_fermi_level_percent": {"La 5d": 64, "Ge 4p": 14, "La 4f": 8, "Si 3p": 5, "Ge 4s": 2, "the rest": 7}, "states_at_the_fermi_level_per_eV_per_atom_of_its_element": {"La 5d": 0.67, "La 4f": 0.081, "Ge 4s": 0.026, "Ge 4p": 0.19, "Si 3p": 0.2}}, "structure": {"cell": {"a": 4.095, "b": 4.582, "c": 11.403}, "sites": [["La", "1a", 0, 0, 0], ["La", "1b", 0, 0.5, 0.5007], ["La", "1c", 0.5, 0, 0.7196], ["La", "1d", 0.5, 0.5, 0.217], ["Ge", "1a", 0, 0, 0.2849], ["Ge", "1b", 0, 0.5, 0.789], ["Ge", "1c", 0.5, 0, 0.4343], ["Si", "1d", 0.5, 0.5, 0.9306]], "relaxed_in": "r²SCAN", "starting_structure": "a guess, made by putting other elements into another crystal's structure, and relaxing or resizing it with learned potentials"}, "ground_state": {"method": "r²SCAN", "program": "our DFT code", "energy_above_hull_meV_per_atom": 23, "magnetic_order": "ferrimagnetic", "kind_of_order_is_decided_in_this_method": false}, "notes_on_the_results": {"notes": ["Within 1.5 eV of the Fermi level the density of states, per eV and atom and averaged over about 0.1 eV, is highest (1.58) at the upper end of that range. Within 1.5 eV of the Fermi level it is lowest (0.22) at −1.05 eV.", "The remaining notes are on the crystal's structure and ground state.", "The magnetic order is undecided, since a rougher run with opposed spins, which are slight within the atomic spheres, ended near or below parallel spins and wasn't followed up."]}, "run_times": {"this_property": ["Our DFT code, r²SCAN single point with density of states (8 atoms, 216 k-points, 1,344-point k-mesh for the density of states, spin-polarised): 1.9 min on 16 vCPUs (AMD EPYC)."]}}